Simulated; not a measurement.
{"material": "P6₃/mmc Os(0001) on R-3m GeSb₂Te₄(0001)", "family": "metals on semiconductors and insulators", "design": {"substrate": "GeSb2Te4", "film": "Os", "fit": 1}, "method": "One abrupt interface between two stoichiometric slabs in vacuum, at 0 K, with the film strained to the substrate. Indices are on the axes of each space group's standard setting. Each crystal was relaxed beforehand in r²SCAN+rVV10 in VASP. The learned potential PET-MAD ranked its faces and endings, and with D3 chose the arrangement, and but for magnetic metals and some other magnets set the film's thinning and inner displacements and each slab's far face, which DFT holds as they are. r²SCAN+rVV10 in our DFT code (PAW, 480 eV, dipole correction) relaxed up to 6 Å on each side of the interface, and the same atoms of each slab alone, for up to three pairs of endings. The values are those of the pair with the highest work of separation less the cost of its two cuts, which is the potential's less what the bare slabs gain in DFT. Band edges are those of the unstrained bulk crystals in HSE06, plus any spin–orbit shift, lined up by the atoms' potentials in each slab's middle, and followed to the interface along any field there. The spin–orbit shifts of GeSb₂Te₄ are HSE06's own, on that build. They're how far the whole zone's edges move, against the mean potential, when the coupling is turned on.", "check_against_measurements": {"summary": "The barriers were compared with published measurements on 249 pairs, whatever face was measured and with a pair's two barriers related by its measured gap, and were 0.45 eV off for electrons and 0.53 for holes (root mean square), with the largest misses on wide gaps. Their differences between two substrates under one metal beat predicting none, though for electrons only narrowly without the gaps of over 5 eV, but those between two metals on one substrate didn't: they were 0.44 eV off against 0.38, though 70% of those measured at 0.2 eV or more had the right sign. The works were compared with those of 62 pairs, mostly from liquid drops on ceramics or glass and then raised by 28% (the median by which the solid metals' calculated surface energies exceed their liquids' measured surface tensions), and were 0.76 J/m² too high on average, most of all on nitrides, SiC and diamond, and their differences were worse than predicting none (1.04 against 0.54 J/m²). The dipole is unchecked. Where two metals' barriers were calculated to differ by 0.65 eV or more, the measured difference was typically a third of that, so a ranking of metals is the calculation's, and may not hold in real contacts. The 25 electron barriers that were calculated at 0.6 eV or less, with 1.5 eV or more for holes, were 0.5 eV too low on average. About a fifth of the library was added after this comparison: most of its magnets, ordered alloys and semimetals, every crystal of over 24 atoms, and those with Pr, Nd or a noble gas. Eleven electron barriers with those metals, seven of them Cr's, were then 0.77 eV off, or 0.43 without Cr on BN, which was 2.2 eV too low. Three more were stopped unfinished.", "properties": {"electron barrier": {"bar": "missed, with an error in a change of substrate of 0.63 eV, against a bar of 0.40 and 1.31 for predicting no change", "least_change_taken_as_resolved": "0.65 eV"}, "hole barrier": {"bar": "missed, with an error in a change of substrate of 0.80 eV, against a bar of 0.40 and 1.71 for predicting no change", "least_change_taken_as_resolved": "0.8 eV"}}, "failed": {"a barrier's change between two metals on one substrate": "an error of 0.44 eV, against a bar of 0.40 and 0.38 for predicting no change", "work of separation": "an error in a change of 1.04 J/m², against a bar of 0.45 and 0.54 for predicting no change"}}, "known_limit": "Against measurements of liquid metals on crystals with a gap, this method's works of separation did worse than predicting no change. They are those of ideal, clean faces, and can be many times the measured ones, above all on diamond, SiC and nitrides. Our DFT code often warns that a k-mesh, which is shifted off Γ, lacks the crystal's symmetry. For 107 bulk crystals with that warning, the HSE06 gaps were within 0.1 eV of VASP's. Its effect on the slabs is untested.", "warnings": ["GeSb₂Te₄ is a small ordered cell, which stands for a crystal whose mixed atoms are usually disordered. Its gap and band edges may differ from a random one's by a few tenths of an eV.", "Nothing tests how far the two crystals would react in time, or whether this interface could be grown. Other faces, endings or oxygen contents can give very different values."], "caution": "Some of these results are doubtful; see the notes after them.", "substrate": {"formula": "GeSb2Te4", "space_group": "R-3m", "lattice_lengths_A": [4.26, 4.26, 41.25], "face": "(0001)", "cells_in_the_ending": 1, "outer_planes_before_relaxing": "Te, Sb at 1.7 Å", "on_the_relaxed_bare_face": "each element's outermost atom lies at a depth of 0.0 Å for Te, 1.7 Å for Sb and 5.4 Å for Ge", "hse06_gap_eV": 0.12, "r2scan_rvv10_gap_without_spin_orbit_coupling_eV": 0.31, "spin_orbit_coupling_included": true, "bare_ionisation_energy_eV": 4.57, "bare_electron_affinity_eV": 4.44}, "film": {"formula": "Os", "space_group": "P6_3/mmc", "lattice_lengths_A": [2.728, 2.728, 4.315], "face": "(0001)", "cells_in_the_ending": 1, "outer_planes_before_relaxing": "Os, Os at 2.2 Å", "note": "The lattice lengths are the unstrained crystal's, and the bare levels the strained film's.", "bare_work_function_eV": 5.4}, "fit": "7 cells of Os(0001) on 3 of GeSb₂Te₄(0001), with [5-4-10] along [10-10], in 47.1 Å² and 84 atoms; the film is strained by +2.2% and +2.2% in the plane and −0.8% along its normal", "values": {"electron_barrier_eV": -0.09, "hole_barrier_eV": 0.21, "work_of_separation_J_per_m2": 1.74, "shortest_distance_across_A": 2.63, "interface_dipole_eV": 1.04}, "standard_errors": {"electron_barrier_eV": 0.09, "hole_barrier_eV": 0.09, "interface_dipole_eV": 0.09}, "definitions": {"electron_barrier_eV": "The substrate's conduction edge less the Fermi level.", "hole_barrier_eV": "The Fermi level less the substrate's valence edge.", "work_of_separation_J_per_m2": "The energy to part the interface into two relaxed slabs, with the film still strained.", "shortest_distance_across_A": "The shortest distance between an atom of the substrate and one of the film.", "interface_dipole_eV": "How far joining raises the film's levels against the substrate's, from where a common vacuum level puts them.", "standard_errors": "Rough allowances for tied endings, a field in a slab, charge in r²SCAN's bands or a semimetal's gap on the k-mesh. They aren't statistical, and leave out the method's own error."}, "search": ["the learned potential PET-MAD, with D3's dispersion, relaxed 32 placings, and has a work of separation of 1.77 J/m² for this one", "GeSb₂Te₄ ends, before relaxing and in one cell of its face, in Te, Sb at 1.7 Å", "Os ends, before relaxing and in one cell of its face, in Os, Os at 2.2 Å"], "other_endings": [], "bonding": "shortest distance across 2.63 Å (Os–Te, the film's atom first); contacts within 1.17 times their covalent radii and 0.7 Å of both atoms' shortest: Os–Te 14.8 per nm² at 2.63–2.76 Å", "structure": {"cell_A": [[0.0, 7.378, 0.0], [-6.39, -3.689, 0.0], [0.0, 0.0, 51.2]], "symbols": "Te Sb Te Ge Te Sb Te Te Sb Te Ge Te Sb Te Te Sb Te Ge Te Sb Te Te Sb Te Ge Te Sb Te Te Sb Te Ge Te Sb Te Te Sb Te Ge Te Sb Te Os Os Os Os Os Os Os Os Os Os Os Os Os Os Os Os Os Os Os Os Os Os Os Os Os Os Os Os Os Os Os Os Os Os Os Os Os Os Os Os Os Os", "substrate_atoms": 42, "positions_from_the_learned_potential_A": [[-4.26, 2.46, 6.81], [-2.12, 1.23, 8.51], [-4.26, 0.0, 10.52], [-4.26, 2.46, 12.18], [-2.13, 1.23, 13.87], [-2.13, 3.69, 15.88], [-4.26, 2.46, 17.58], [-2.13, 1.23, 20.53], [-4.26, 0.0, 22.23], [-4.26, 2.46, 24.24], [-2.13, 1.23, 25.93], [-2.21, 3.7, 27.64], [-4.26, 2.44, 29.56], [-2.13, 1.23, 31.56], [-6.39, -1.23, 6.81], [-4.25, 4.92, 8.51], [-6.39, -3.69, 10.52], [-6.39, -1.23, 12.18], [-4.26, 4.92, 13.87], [-4.26, -0.0, 15.88], [-6.39, -1.23, 17.58], [-4.26, -2.46, 20.53], [-6.39, -3.69, 22.23], [-6.39, -1.23, 24.24], [-4.26, -2.46, 25.93], [-4.24, -0.07, 27.64], [-0.02, 2.45, 29.56], [-4.26, 4.92, 31.18], [-2.13, 6.15, 6.81], [-6.38, 1.23, 8.51], [-2.13, 3.69, 10.52], [-2.13, 6.15, 12.18], [-0.0, 4.92, 13.87], [-0.0, 7.38, 15.88], [-2.13, 6.15, 17.58], [-0.0, 4.92, 20.53], [-2.13, 3.69, 22.23], [-2.13, -1.23, 24.24], [-0.0, 4.92, 25.93], [-6.35, -3.64, 27.63], [-2.13, -1.23, 29.55], [-0.0, 4.92, 31.62], [-4.56, -0.88, 44.39], [-3.35, 0.17, 42.33], [-4.56, -0.88, 40.17], [-3.35, 0.17, 38.04], [-4.56, -0.89, 35.88], [-3.33, 0.18, 33.82], [-1.83, -0.36, 44.39], [-0.61, 0.7, 42.33], [-1.82, -0.35, 40.17], [-0.61, 0.7, 38.04], [-1.83, -0.35, 35.88], [-0.61, 0.7, 33.82], [-2.74, 4.39, 44.39], [-1.52, 5.44, 42.33], [-2.74, 4.39, 40.17], [-1.52, 5.44, 38.04], [-2.74, 4.39, 35.88], [-1.52, 5.44, 33.82], [-5.48, 3.86, 44.39], [-4.26, 4.91, 42.33], [-5.48, 3.86, 40.17], [-4.26, 4.92, 38.04], [-5.47, 3.87, 35.88], [-4.25, 4.92, 33.79], [-6.39, 1.23, 44.39], [-5.17, 2.28, 42.33], [-6.39, 1.23, 40.17], [-5.17, 2.28, 38.04], [-6.39, 1.23, 35.87], [-5.16, 2.29, 33.82], [-0.91, 2.28, 44.39], [-6.08, -0.36, 42.33], [-0.91, 2.28, 40.17], [-6.08, -0.35, 38.04], [-0.91, 2.28, 35.87], [-6.08, -0.36, 33.82], [-3.65, 1.75, 44.39], [-2.43, 2.81, 42.33], [-3.65, 1.75, 40.17], [-2.43, 2.81, 38.04], [-3.64, 1.76, 35.87], [-2.43, 2.8, 33.82]], "relaxed_positions_A": [[-4.26, 2.46, 6.81], [-2.12, 1.23, 8.51], [-4.26, 0.0, 10.52], [-4.26, 2.46, 12.18], [-2.13, 1.23, 13.87], [-2.13, 3.69, 15.88], [-4.26, 2.46, 17.58], [-2.13, 1.23, 20.53], [-4.26, 0.0, 22.23], [-4.26, 2.46, 24.24], [-2.13, 1.23, 25.93], [-2.17, 3.64, 27.61], [-4.28, 2.44, 29.59], [-2.13, 1.23, 31.6], [-6.39, -1.23, 6.81], [-4.25, 4.92, 8.51], [-6.39, -3.69, 10.52], [-6.39, -1.23, 12.18], [-4.26, 4.92, 13.87], [-4.26, 0.0, 15.88], [-6.39, -1.23, 17.58], [-4.26, -2.46, 20.53], [-6.39, -3.69, 22.23], [-6.39, -1.23, 24.24], [-4.26, -2.46, 25.93], [-4.19, -0.01, 27.61], [-0.0, 2.48, 29.59], [-4.26, 4.92, 31.18], [-2.13, 6.15, 6.81], [-6.38, 1.23, 8.51], [-2.13, 3.69, 10.52], [-2.13, 6.15, 12.18], [0.0, 4.92, 13.87], [0.0, 7.38, 15.88], [-2.13, 6.15, 17.58], [0.0, 4.92, 20.53], [-2.13, 3.69, 22.23], [-2.13, -1.23, 24.24], [0.0, 4.92, 25.93], [-6.42, -3.62, 27.62], [-2.11, -1.24, 29.59], [0.0, 4.91, 31.63], [-4.56, -0.88, 44.39], [-3.35, 0.17, 42.33], [-4.56, -0.88, 40.18], [-3.34, 0.17, 38.02], [-4.56, -0.88, 35.9], [-3.33, 0.17, 33.84], [-1.83, -0.36, 44.39], [-0.61, 0.7, 42.33], [-1.82, -0.36, 40.18], [-0.61, 0.7, 38.02], [-1.82, -0.35, 35.9], [-0.62, 0.71, 33.84], [-2.74, 4.39, 44.39], [-1.52, 5.44, 42.33], [-2.74, 4.39, 40.18], [-1.52, 5.44, 38.01], [-2.74, 4.39, 35.89], [-1.52, 5.43, 33.84], [-5.48, 3.86, 44.39], [-4.26, 4.91, 42.33], [-5.48, 3.86, 40.18], [-4.26, 4.92, 38.01], [-5.48, 3.87, 35.9], [-4.26, 4.92, 33.82], [-6.39, 1.22, 44.39], [-5.17, 2.28, 42.33], [-6.39, 1.23, 40.18], [-5.17, 2.28, 38.01], [-6.39, 1.23, 35.88], [-5.19, 2.29, 33.84], [-0.91, 2.28, 44.39], [-6.08, -0.36, 42.33], [-0.91, 2.28, 40.18], [-6.08, -0.35, 38.01], [-0.91, 2.28, 35.9], [-6.07, -0.35, 33.84], [-3.65, 1.75, 44.39], [-2.43, 2.8, 42.33], [-3.65, 1.75, 40.18], [-2.43, 2.81, 38.02], [-3.65, 1.75, 35.89], [-2.44, 2.8, 33.84]], "largest_force_eV_per_A": 0.01}, "notes_on_the_results": {"warnings": ["Spin–orbit coupling may close or invert GeSb₂Te₄'s gap, so its edges may be out by a few tenths of an eV.", "A negative barrier's size isn't reliable, since the edges were corrected after the charge had settled, and the k-mesh misses the band's extremum. It means that there is little or no barrier, and that the other is about the gap.", "The comparison with measurements had no search of the whole zone, and took every spin–orbit shift from r²SCAN, so it doesn't test how the edges of GeSb₂Te₄ are found here."]}, "run_times": ["structure search with the learned potential PET-MAD and D3 (84 atoms): 155 s on 16 vCPUs (AMD EPYC).", "r²SCAN+rVV10 potentials and edges of a bulk crystal in our DFT code (7 atoms): 18 s on 16 vCPUs (Intel Xeon).", "HSE06 band edges of a bulk crystal in our DFT code (7 atoms): 31 s on 16 vCPUs (AMD EPYC).", "r²SCAN+rVV10 relaxation of a slab in our DFT code, 3 runs (42 to 84 atoms): 52 to 835 s each on 16 vCPUs (AMD EPYC, Intel Xeon).", "r²SCAN+rVV10 single point of a slab in our DFT code, 3 runs (42 to 84 atoms): 69 to 350 s each on 16 vCPUs (AMD EPYC, Intel Xeon).", "HSE06 band edges of GeSb₂Te₄, at listed points and over the zone, in our DFT code (7 atoms): 35 s on 16 vCPUs (Intel Xeon).", "HSE06 band edges of GeSb₂Te₄ over the zone, without and with spin–orbit coupling, each started from r²SCAN, in our DFT code (7 atoms): 131 s on 16 vCPUs (Intel Xeon)."]}